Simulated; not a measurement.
{"formula": "ZrIr4Si2", "space_group": "Pnma", "property": "plasma frequency and Fermi velocity", "method": {"name": "r²SCAN", "program": "The DFT code and BoltzTraP2 26.3.1", "known_error": "In our tests on 28 metals, its plasma frequencies missed the measured ones by 13% in the median and were mostly too high, most of all in the magnets Fe and FeSn, at 1.7 and 2.6 times the measured."}, "notes": ["BoltzTraP2 interpolated the bands from 648 irreducible k-points. The sums over the Fermi surface are at 300 K, without spin–orbit coupling. The plasma frequency is Drude's, unscreened. All electrons are taken to have one mean free path λ, which isn't calculated. Correlations that make electrons heavier are left out."], "values": {"plasma_frequency_eV": 2.21, "rms_fermi_velocity_1e5_m_per_s": 2.35, "resistivity_times_mean_free_path_1e-16_ohm_m2": 27.5, "lowest_plasma_frequency_eV": 1.58, "highest_plasma_frequency_eV": 2.46, "resistivity_times_mean_free_path_along_best_axis_1e-16_ohm_m2": 20.7, "resistivity_times_mean_free_path_along_worst_axis_1e-16_ohm_m2": 46.9}, "structure": {"cell": {"a": 11.515, "b": 4.01, "c": 8.816}, "sites": [["Zr", "4c", 0.1751, 0.25, 0.1432], ["Ir", "4c", 0.1644, 0.25, 0.4914], ["Ir", "4c", 0.2266, 0.25, 0.8035], ["Ir", "4c", 0.443, 0.25, 0.1688], ["Ir", "4c", 0.5001, 0.25, 0.6127], ["Si", "4c", 0.3632, 0.25, 0.4157], ["Si", "4c", 0.4316, 0.25, 0.8771]], "relaxed_in": "r²SCAN", "starting_structure": "a guess, made by putting other elements into another crystal's structure, and relaxing or resizing it with learned potentials"}, "ground_state": {"method": "r²SCAN", "program": "dft", "energy_above_hull_meV_per_atom": 22, "magnetic_order": "none"}, "notes_on_the_results": {"notes": ["The plasma frequency is 2.46 eV along b, 2.46 along a and 1.58 along c, with a root mean square of 2.21. On their own k-mesh, these sums have 0.49 states per eV and atom at the Fermi level.", "The resistivity times λ is 20.7 × 10⁻¹⁶ Ω m² along b, 25.4 along a and 46.9 along c, with a harmonic mean of 27.5."]}, "run_times": {"this_property": ["r²SCAN single point with band energies, 8 runs (28 atoms, 120 k-points): from 41 s (bands at 105 k-points) to 3.0 min (bands at 320 k-points) on 16 vCPUs (Intel Xeon), summing to 13 min.", "BoltzTraP2, band interpolation and Boltzmann transport, 4 runs (28 atoms, 8 bands): from 4 s (46 irreducible k-points) to 6 s (648 irreducible k-points) on 4 vCPUs (AMD EPYC), summing to 18 s.", "Together these used 3.5 vCPU-hours."]}}